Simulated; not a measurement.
{"formula": "SbSiSe3", "space_group": "R-3", "property": "effective masses", "method": {"name": "r²SCAN+rVV10 without spin–orbit coupling or phonons, as the bare bands' conductivity masses, averaged over each edge's carriers at 300 K", "program": "The DFT code and BoltzTraP2 26.3.1", "known_error": "In our tests against HSE06 with spin–orbit coupling, r²SCAN's mean masses were 8% off for the electrons of 12 semiconductors and 13% off for the holes of nine, which were mostly too light."}, "notes": ["A carrier's mass is the harmonic mean over directions.", "The distance to the next band is the least at one k-point, among the states within 0.1 eV of the edge.", "Spin–orbit coupling on its heavy atoms can change the masses markedly.", "Coordinates of k are in the reciprocal axes of the conventional cell.", "The remaining notes are on the crystal's structure and ground state.", "Without spin–orbit coupling, a narrow gap in r²SCAN+rVV10 of a compound of Sb, Te, Hg or Tl can be too wide as well as too narrow."], "values": {"electron_mass_mₑ": 0.2, "electron_masses_by_direction_mₑ": {"in the ab plane": 0.16, "along c": 0.42}, "electron_density_of_states_mass_mₑ": 0.2, "effective_density_of_conduction_states_at_300_K_per_cm3": 2.3e+18, "conduction_bottom_at": "zone-boundary point k = (0, 0, 1.5)", "distance_to_the_next_conduction_band_eV": 0.94, "hole_mass_mₑ": 0.61, "hole_masses_by_direction_mₑ": {"in the ab plane": 1.2, "along c": 0.31}, "hole_density_of_states_mass_mₑ": 1.0, "effective_density_of_valence_states_at_300_K_per_cm3": 2.7e+19, "valence_top_at": "zone-boundary point k = (0, 0, 1.5)", "distance_to_the_next_valence_band_eV": 0.98}, "structure": {"cell": {"a": 6.701, "c": 20.375}, "sites": [["Sb", "6c", 0, 0, 0.1664], ["Si", "6c", 0, 0, 0.4439], ["Se", "18f", 0.0004, 0.3259, 0.5902]], "relaxed_in": "r²SCAN+rVV10", "starting_structure": "a guess, made by putting other elements into a known structure and scaling its cell"}, "ground_state": {"method": "r²SCAN+rVV10", "program": "dft", "energy_above_hull_meV_per_atom": 24, "magnetic_order": "none"}, "run_times": {"this_property": ["r²SCAN+rVV10 single point with band energies, 6 runs (10 atoms, 98 k-points): from 7 s (bands at 36 k-points) to 34 s (bands at 320 k-points) on 16 vCPUs, summing to 1.8 min.", "BoltzTraP2, band interpolation and Boltzmann transport (10 atoms, 2 bands, 768 irreducible k-points): 25 s on 4 vCPUs (AMD EPYC).", "Together these used 30 vCPU-minutes."]}}